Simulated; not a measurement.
{"material": "Pm-3m Pd₃Sn(110) on Fm-3m CrN(100)", "family": "metals on semiconductors and insulators", "design": {"substrate": "CrN", "film": "Pd3Sn", "fit": 1}, "method": "One abrupt interface between two stoichiometric slabs in vacuum, at 0 K, with the film strained to the substrate. Indices are on the axes of each space group's standard setting. Each crystal was relaxed beforehand in r²SCAN+rVV10 in VASP. The learned potential PET-MAD ranked its faces and endings, and with D3 chose the arrangement, and but for magnetic metals and some other magnets set the film's thinning and inner displacements and each slab's far face, which DFT holds as they are. r²SCAN+rVV10 in our DFT code (PAW, 480 eV, dipole correction) relaxed up to 6 Å on each side of the interface, and the same atoms of each slab alone, for up to three pairs of endings. The values are those of the pair with the highest work of separation less the cost of its two cuts, which is the potential's less what the bare slabs gain in DFT. Band edges are those of the unstrained bulk crystals in HSE06, plus any spin–orbit shift from r²SCAN in VASP, lined up by the atoms' potentials in each slab's middle, and followed to the interface along any field there.", "check_against_measurements": {"summary": "The barriers were compared with published measurements on 249 pairs, whatever face was measured and with a pair's two barriers related by its measured gap, and were 0.45 eV off for electrons and 0.53 for holes (root mean square), with the largest misses on wide gaps. Their differences between two substrates under one metal beat predicting none, though for electrons only narrowly without the gaps of over 5 eV, but those between two metals on one substrate didn't: they were 0.44 eV off against 0.38, though 70% of those measured at 0.2 eV or more had the right sign. The works were compared with those of 62 pairs, mostly from liquid drops on ceramics or glass and then raised by 28% (the median by which the solid metals' calculated surface energies exceed their liquids' measured surface tensions), and were 0.76 J/m² too high on average, most of all on nitrides, SiC and diamond, and their differences were worse than predicting none (1.04 against 0.54 J/m²). The dipole is unchecked. Where two metals' barriers were calculated to differ by 0.65 eV or more, the measured difference was typically a third of that, so a ranking of metals is the calculation's, and may not hold in real contacts. The 25 electron barriers that were calculated at 0.6 eV or less, with 1.5 eV or more for holes, were 0.5 eV too low on average. About a fifth of the library was added after this comparison: most of its magnets, ordered alloys and semimetals, every crystal of over 24 atoms, and those with Pr, Nd or a noble gas. Eleven electron barriers with those metals, seven of them Cr's, were then 0.77 eV off, or 0.43 without Cr on BN, which was 2.2 eV too low. Three more were stopped unfinished.", "properties": {"electron barrier": {"bar": "missed, with an error in a change of substrate of 0.63 eV, against a bar of 0.40 and 1.31 for predicting no change", "least_change_taken_as_resolved": "0.65 eV"}, "hole barrier": {"bar": "missed, with an error in a change of substrate of 0.80 eV, against a bar of 0.40 and 1.71 for predicting no change", "least_change_taken_as_resolved": "0.8 eV"}}, "failed": {"a barrier's change between two metals on one substrate": "an error of 0.44 eV, against a bar of 0.40 and 0.38 for predicting no change", "work of separation": "an error in a change of 1.04 J/m², against a bar of 0.45 and 0.54 for predicting no change"}}, "known_limit": "Against measurements of liquid metals on crystals with a gap, this method's works of separation did worse than predicting no change. They are those of ideal, clean faces, and can be many times the measured ones, above all on diamond, SiC and nitrides. Our DFT code often warns that a k-mesh, which is shifted off Γ, lacks the crystal's symmetry. For 107 bulk crystals with that warning, the HSE06 gaps were within 0.1 eV of VASP's. Its effect on the slabs is untested.", "warnings": ["Real CrN has another antiferromagnetic order than this one.", "HSE06 can miss a magnet's gap by over 1 eV. It makes those of iron(III)'s and chromium(III)'s oxides too wide, and those of manganese(II)'s compounds too narrow.", "Nothing tests how far the two crystals would react in time, or whether this interface could be grown. Other faces, endings or oxygen contents can give very different values."], "caution": "Some of these results are doubtful; see the notes after them.", "substrate": {"formula": "CrN", "space_group": "Fm-3m", "lattice_lengths_A": [4.15, 4.15, 4.15], "face": "(100)", "cells_in_the_ending": 1, "outer_planes_before_relaxing": "Cr₂N₂, Cr₂N₂ at 2.1 Å", "on_the_relaxed_bare_face": "each element's outermost atom lies at a depth of 0.0 Å for N and 0.1 Å for Cr", "space_group_note": "The group is that without the spins. The cell was relaxed in a magnetic order of lower symmetry.", "hse06_gap_eV": 1.62, "r2scan_rvv10_gap_without_spin_orbit_coupling_eV": 0.29, "spin_orbit_coupling_included": false, "bare_ionisation_energy_eV": 4.91, "bare_electron_affinity_eV": 3.29}, "film": {"formula": "Pd3Sn", "space_group": "Pm-3m", "lattice_lengths_A": [3.993, 3.993, 3.993], "face": "(110)", "cells_in_the_ending": 1, "outer_planes_before_relaxing": "Pd₂, PdSn at 1.4 Å, Pd₂ at 2.8 Å", "on_the_relaxed_bare_face": "each element's outermost atom lies at a depth of 0.0 Å for Pd and 1.2 Å for Sn", "note": "The lattice lengths are the unstrained crystal's, and the bare levels the strained film's.", "bare_work_function_eV": 4.35}, "fit": "3 cells of Pd₃Sn(110) on 4 of CrN(100), with [1-10] along [01-1], in 68.8 Å² and 236 atoms; the film is strained by +2.1% and −0.3% in the plane and −0.4% along its normal", "values": {"electron_barrier_eV": 0.45, "hole_barrier_eV": 1.17, "work_of_separation_J_per_m2": 2.29, "shortest_distance_across_A": 2.12, "interface_dipole_eV": 0.61}, "standard_errors": {"electron_barrier_eV": 0.2, "hole_barrier_eV": 0.2, "interface_dipole_eV": 0.2}, "definitions": {"electron_barrier_eV": "The substrate's conduction edge less the Fermi level.", "hole_barrier_eV": "The Fermi level less the substrate's valence edge.", "work_of_separation_J_per_m2": "The energy to part the interface into two relaxed slabs, with the film still strained.", "shortest_distance_across_A": "The shortest distance between an atom of the substrate and one of the film.", "interface_dipole_eV": "How far joining raises the film's levels against the substrate's, from where a common vacuum level puts them.", "standard_errors": "Rough allowances for tied endings, a field in a slab, charge in r²SCAN's bands or a semimetal's gap on the k-mesh. They aren't statistical, and leave out the method's own error."}, "search": ["the learned potential PET-MAD, with D3's dispersion, relaxed 32 placings of 3 pairs of endings, and has a work of separation of 2.21 J/m² for this one", "CrN ends, before relaxing and in one cell of its face, in Cr₂N₂, Cr₂N₂ at 2.1 Å", "Pd₃Sn ends, before relaxing and in one cell of its face, in Pd₂, PdSn at 1.4 Å, Pd₂ at 2.8 Å", "the potential has no spin, and was given Al in place of Cr", "in the search, magnetic CrN kept its bulk's structure throughout"], "other_endings": ["in the same DFT with Pd₃Sn ending in PdSn, Pd₂ at 1.4 Å, PdSn at 2.8 Å, which ranks 0.70 J/m² behind: electron barrier 0.55 eV, hole barrier 1.06 eV, dipole +0.73 eV and work of separation 1.58 J/m², with a bare work function of 4.58 eV for Pd₃Sn and Pd–N nearest across (its joined cell's furthest atom, of Sn, moved 0.23 Å)", "in the same DFT with Pd₃Sn ending in Pd, PdSn at 1.4 Å, Pd₂ at 2.8 Å (the cut goes through a plane of Pd₂, and leaves it partly filled, with Pd), which ranks 0.79 J/m² behind: electron barrier 0.57 eV, hole barrier 1.05 eV, dipole +0.46 eV and work of separation 1.67 J/m², with a bare work function of 4.31 eV for Pd₃Sn and Pd–N nearest across (its joined cell's furthest atom, of Pd, moved 0.37 Å)"], "bonding": "shortest distance across 2.12 Å (Pd–N, the film's atom first); contacts within 1.17 times their covalent radii and 0.7 Å of both atoms' shortest: Pd–N 8.7 per nm² at 2.12–2.24 Å, Pd–Cr 11.6 per nm² at 2.70–2.73 Å", "magnetism": ["bulk CrN is antiferromagnetic, with 2.8 µB on Cr, which came lowest from 3 collinear starts in VASP's r²SCAN before it was relaxed, by 23 meV for each magnetic atom; longer and non-collinear orders weren't tried, and the real crystal's may differ", "in our DFT code's spheres, which differ from VASP's, its magnetic atoms nearest the interface have 2.3 to 2.4 µB on Cr, against 2.3 µB on Cr at the bare face; inside the slab they have 2.3 to 2.4 µB on Cr", "CrN's cells are counted as magnetic ones, and its slab's moments needn't cancel", "with spins started as in the bulk, the joined cell has −0.1 µB, and its parts 0.0"], "moments_of_the_structures_atoms_bohr_magnetons": [2.42, -0.0, -2.42, 0.0, 2.35, 0.04, -2.35, -0.04, 2.37, -0.0, -2.37, 0.0, 2.36, -0.0, -2.36, 0.0, 2.36, 0.0, -2.36, -0.0, 2.36, 0.0, -2.36, -0.0, 2.37, -0.0, -2.37, 0.0, 2.36, -0.0, -2.36, 0.0, 2.36, -0.0, -2.36, 0.0, 2.34, -0.03, -2.34, 0.03, 2.36, -0.02, -2.37, 0.02, 2.42, -0.0, -2.42, 0.0, 2.35, 0.04, -2.35, -0.04, 2.37, -0.0, -2.37, 0.0, 2.36, -0.0, -2.36, 0.0, 2.36, 0.0, -2.36, -0.0, 2.36, 0.0, -2.36, -0.0, 2.37, -0.0, -2.37, 0.0, 2.36, 0.0, -2.36, -0.0, 2.34, -0.0, -2.34, 0.0, 2.34, -0.02, -2.34, 0.02, 2.36, -0.02, -2.37, 0.02, 2.42, -0.0, -2.42, 0.0, 2.35, 0.04, -2.35, -0.04, 2.37, -0.0, -2.37, 0.0, 2.36, -0.0, -2.36, 0.0, 2.36, 0.0, -2.36, -0.0, 2.36, 0.0, -2.36, -0.0, 2.37, 0.0, -2.37, -0.0, 2.32, 0.0, -2.31, -0.0, 2.34, 0.01, -2.34, -0.0, 2.26, -0.02, -2.25, 0.02, 2.27, 0.01, -2.3, 0.01, 2.42, -0.0, -2.42, 0.0, 2.35, 0.04, -2.35, -0.04, 2.37, -0.0, -2.37, 0.0, 2.36, -0.0, -2.36, 0.0, 2.36, 0.0, -2.36, -0.0, 2.36, 0.0, -2.36, -0.0, 2.37, -0.0, -2.37, 0.0, 2.36, -0.0, -2.36, 0.0, 2.36, -0.0, -2.36, 0.0, 2.34, -0.03, -2.34, 0.03, 2.28, -0.02, -2.3, 0.02, -0.0, 0.0, -0.0, -0.0, 0.0, 0.0, 0.0, 0.0, 0.0, 0.0, -0.0, -0.0, -0.0, -0.0, 0.0, -0.01, 0.02, -0.0, -0.02, 0.02, -0.0, -0.0, -0.0, -0.0, -0.0, 0.0, -0.0, -0.0, 0.0, -0.0, 0.0, 0.0, 0.0, 0.0, 0.0, -0.01, -0.02, -0.01, -0.03, 0.03, -0.0, -0.0, -0.0, -0.0, -0.0, 0.0, 0.0, 0.0, 0.0, -0.0, -0.0, -0.0, 0.01, 0.0, 0.0, -0.01, -0.02, -0.01, -0.02, 0.02], "structure": {"cell_A": [[0.0, 5.765, 0.0], [-11.941, 0.0, 0.0], [0.0, 0.0, 50.4]], "symbols": "Cr N Cr N Cr N Cr N Cr N Cr N Cr N Cr N Cr N Cr N Cr N Cr N Cr N Cr N Cr N Cr N Cr N Cr N Cr N Cr N Cr N Cr N Cr N Cr N Cr N Cr N Cr N Cr N Cr N Cr N Cr N Cr N Cr N Cr N Cr N Cr N Cr N Cr N Cr N Cr N Cr N Cr N Cr N Cr N Cr N Cr N Cr N Cr N Cr N Cr N Cr N Cr N Cr N Cr N Cr N Cr N Cr N Cr N Cr N Cr N Cr N Cr N Cr N Cr N Cr N Cr N Cr N Cr N Cr N Cr N Cr N Cr N Cr N Cr N Cr N Cr N Cr N Cr N Cr N Cr N Cr N Cr N Cr N Cr N Cr N Cr N Cr N Cr N Pd Sn Pd Pd Pd Sn Pd Pd Pd Sn Pd Pd Pd Sn Pd Pd Pd Sn Pd Pd Pd Sn Pd Pd Pd Sn Pd Pd Pd Sn Pd Pd Pd Sn Pd Pd Pd Sn Pd Pd Pd Sn Pd Pd Pd Sn Pd Pd Pd Sn Pd Pd Pd Sn Pd Pd Pd Sn Pd Pd", "substrate_atoms": 176, "positions_from_the_learned_potential_A": [[-5.97, 1.84, 7.57], [-7.46, 3.28, 7.57], [-5.97, 4.72, 7.57], [-7.46, 0.4, 7.57], [-7.46, 3.38, 9.64], [-5.97, 4.83, 9.64], [-7.46, 0.5, 9.64], [-5.97, 1.94, 9.64], [-5.97, 4.93, 11.71], [-7.46, 0.61, 11.71], [-5.97, 2.05, 11.71], [-7.46, 3.49, 11.71], [-7.46, 0.71, 13.79], [-5.97, 2.15, 13.79], [-7.46, 3.59, 13.79], [-5.97, 5.03, 13.79], [-5.97, 2.26, 15.86], [-7.46, 3.7, 15.86], [-5.97, 5.14, 15.86], [-7.46, 0.82, 15.86], [-7.46, 3.8, 17.93], [-5.97, 5.24, 17.93], [-7.46, 0.92, 17.93], [-5.97, 2.36, 17.93], [-5.97, 5.35, 20.0], [-7.46, 1.02, 20.0], [-5.97, 2.47, 20.0], [-7.46, 3.91, 20.0], [-7.46, 1.13, 22.07], [-5.97, 2.57, 22.07], [-7.46, 4.01, 22.07], [-5.97, 5.45, 22.07], [-5.97, 2.67, 24.15], [-7.46, 4.12, 24.15], [-5.97, 5.56, 24.15], [-7.46, 1.23, 24.15], [-7.46, 4.22, 26.22], [-5.97, 5.66, 26.22], [-7.46, 1.34, 26.22], [-5.97, 2.78, 26.22], [-8.96, -0.0, 28.29], [-7.46, 1.44, 28.29], [-8.96, 2.88, 28.29], [-7.46, 4.32, 28.29], [-2.99, 1.84, 7.57], [-4.48, 3.28, 7.57], [-2.99, 4.72, 7.57], [-4.48, 0.4, 7.57], [-4.48, 3.38, 9.64], [-2.99, 4.83, 9.64], [-4.48, 0.5, 9.64], [-2.99, 1.94, 9.64], [-2.99, 4.93, 11.71], [-4.48, 0.61, 11.71], [-2.99, 2.05, 11.71], [-4.48, 3.49, 11.71], [-4.48, 0.71, 13.79], [-2.99, 2.15, 13.79], [-4.48, 3.59, 13.79], [-2.99, 5.03, 13.79], [-2.99, 2.26, 15.86], [-4.48, 3.7, 15.86], [-2.99, 5.14, 15.86], [-4.48, 0.82, 15.86], [-4.48, 3.8, 17.93], [-2.99, 5.24, 17.93], [-4.48, 0.92, 17.93], [-2.99, 2.36, 17.93], [-2.99, 5.35, 20.0], [-4.48, 1.02, 20.0], [-2.99, 2.47, 20.0], [-4.48, 3.91, 20.0], [-4.48, 1.13, 22.07], [-2.99, 2.57, 22.07], [-4.48, 4.01, 22.07], [-2.99, 5.45, 22.07], [-2.99, 2.67, 24.15], [-4.48, 4.12, 24.15], [-2.99, 5.56, 24.15], [-4.48, 1.23, 24.15], [-4.48, 4.22, 26.22], [-2.99, 5.66, 26.22], [-4.48, 1.34, 26.22], [-2.99, 2.78, 26.22], [-5.97, -0.0, 28.29], [-4.48, 1.44, 28.29], [-5.97, 2.88, 28.29], [-4.48, 4.32, 28.29], [-0.0, 1.84, 7.57], [-1.49, 3.28, 7.57], [-0.0, 4.72, 7.57], [-1.49, 0.4, 7.57], [-1.49, 3.38, 9.64], [-0.0, 4.83, 9.64], [-1.49, 0.5, 9.64], [-0.0, 1.94, 9.64], [-0.0, 4.93, 11.71], [-1.49, 0.61, 11.71], [-0.0, 2.05, 11.71], [-1.49, 3.49, 11.71], [-1.49, 0.71, 13.79], [-0.0, 2.15, 13.79], [-1.49, 3.59, 13.79], [-0.0, 5.03, 13.79], [-0.0, 2.26, 15.86], [-1.49, 3.7, 15.86], [-0.0, 5.14, 15.86], [-1.49, 0.82, 15.86], [-1.49, 3.8, 17.93], [-0.0, 5.24, 17.93], [-1.49, 0.92, 17.93], [-0.0, 2.36, 17.93], [-0.0, 5.35, 20.0], [-1.49, 1.02, 20.0], [-0.0, 2.47, 20.0], [-1.49, 3.91, 20.0], [-1.49, 1.13, 22.07], [-0.0, 2.57, 22.07], [-1.49, 4.01, 22.07], [-0.0, 5.45, 22.07], [-0.0, 2.67, 24.15], [-1.49, 4.12, 24.15], [-0.0, 5.56, 24.15], [-1.49, 1.23, 24.15], [-1.49, 4.22, 26.22], [0.0, 5.66, 26.22], [-1.49, 1.34, 26.22], [-0.0, 2.78, 26.22], [-2.99, -0.0, 28.29], [-1.49, 1.44, 28.29], [-2.99, 2.88, 28.29], [-1.49, 4.32, 28.29], [-8.96, 1.84, 7.57], [-10.45, 3.28, 7.57], [-8.96, 4.72, 7.57], [-10.45, 0.4, 7.57], [-10.45, 3.38, 9.64], [-8.96, 4.83, 9.64], [-10.45, 0.5, 9.64], [-8.96, 1.94, 9.64], [-8.96, 4.93, 11.71], [-10.45, 0.61, 11.71], [-8.96, 2.05, 11.71], [-10.45, 3.49, 11.71], [-10.45, 0.71, 13.79], [-8.96, 2.15, 13.79], [-10.45, 3.59, 13.79], [-8.96, 5.03, 13.79], [-8.96, 2.26, 15.86], [-10.45, 3.7, 15.86], [-8.96, 5.14, 15.86], [-10.45, 0.82, 15.86], [-10.45, 3.8, 17.93], [-8.96, 5.24, 17.93], [-10.45, 0.92, 17.93], [-8.96, 2.36, 17.93], [-8.96, 5.35, 20.0], [-10.45, 1.02, 20.0], [-8.96, 2.47, 20.0], [-10.45, 3.91, 20.0], [-10.45, 1.13, 22.07], [-8.96, 2.57, 22.07], [-10.45, 4.01, 22.07], [-8.96, 5.45, 22.07], [-8.96, 2.67, 24.15], [-10.45, 4.12, 24.15], [-8.96, 5.56, 24.15], [-10.45, 1.23, 24.15], [-10.45, 4.22, 26.22], [-8.96, 5.66, 26.22], [-10.45, 1.34, 26.22], [-8.96, 2.78, 26.22], [0.0, 0.0, 28.29], [-10.45, 1.44, 28.29], [-11.94, 2.88, 28.29], [-10.45, 4.32, 28.29], [-1.4, 2.87, 42.78], [-1.4, 5.75, 42.83], [-3.39, 1.4, 41.57], [-3.39, 4.34, 41.57], [-1.4, 5.75, 40.1], [-1.4, 2.86, 40.1], [-3.39, 4.3, 38.74], [-3.39, 1.42, 38.74], [-1.4, 2.86, 37.33], [-1.4, 5.74, 37.33], [-3.39, 1.42, 35.93], [-3.39, 4.3, 35.93], [-1.4, 5.75, 34.55], [-1.4, 2.86, 34.52], [-3.37, 4.31, 33.15], [-3.37, 1.41, 33.15], [-1.41, 2.86, 31.74], [-1.41, 5.75, 31.67], [-3.46, 1.42, 30.42], [-3.46, 4.31, 30.42], [-5.38, 2.87, 42.78], [-5.38, 5.75, 42.83], [-7.37, 1.4, 41.57], [-7.37, 4.34, 41.57], [-5.38, 5.75, 40.1], [-5.38, 2.86, 40.1], [-7.37, 4.3, 38.74], [-7.37, 1.42, 38.74], [-5.38, 2.86, 37.33], [-5.38, 5.74, 37.33], [-7.37, 1.42, 35.93], [-7.37, 4.3, 35.93], [-5.37, 5.75, 34.55], [-5.37, 2.86, 34.54], [-7.37, 4.31, 33.16], [-7.37, 1.42, 33.16], [-5.39, 2.86, 31.81], [-5.39, 5.74, 31.77], [-7.37, 1.4, 30.47], [-7.36, 4.3, 30.46], [-9.36, 2.87, 42.78], [-9.36, 5.75, 42.83], [-11.35, 1.4, 41.57], [-11.35, 4.34, 41.57], [-9.36, 5.75, 40.1], [-9.36, 2.86, 40.1], [-11.35, 4.3, 38.74], [-11.35, 1.42, 38.74], [-9.36, 2.86, 37.33], [-9.36, 5.74, 37.33], [-11.35, 1.42, 35.93], [-11.35, 4.3, 35.93], [-9.37, 5.75, 34.55], [-9.38, 2.86, 34.54], [-11.38, 4.31, 33.14], [-11.38, 1.41, 33.14], [-9.35, 2.86, 31.81], [-9.35, 5.73, 31.78], [-11.29, 1.41, 30.43], [-11.3, 4.31, 30.43]], "relaxed_positions_A": [[-5.97, 1.84, 7.57], [-7.46, 3.28, 7.57], [-5.97, 4.72, 7.57], [-7.46, 0.4, 7.57], [-7.46, 3.38, 9.64], [-5.97, 4.83, 9.64], [-7.46, 0.5, 9.64], [-5.97, 1.94, 9.64], [-5.97, 4.93, 11.71], [-7.46, 0.61, 11.71], [-5.97, 2.05, 11.71], [-7.46, 3.49, 11.71], [-7.46, 0.71, 13.79], [-5.97, 2.15, 13.79], [-7.46, 3.59, 13.79], [-5.97, 5.03, 13.79], [-5.97, 2.26, 15.86], [-7.46, 3.7, 15.86], [-5.97, 5.14, 15.86], [-7.46, 0.82, 15.86], [-7.46, 3.8, 17.93], [-5.97, 5.24, 17.93], [-7.46, 0.92, 17.93], [-5.97, 2.36, 17.93], [-5.97, 5.35, 20.0], [-7.46, 1.02, 20.0], [-5.97, 2.47, 20.0], [-7.46, 3.91, 20.0], [-7.46, 1.13, 22.07], [-5.97, 2.57, 22.07], [-7.46, 4.01, 22.07], [-5.97, 5.45, 22.07], [-5.97, 2.67, 24.14], [-7.46, 4.11, 24.15], [-5.97, 5.56, 24.14], [-7.46, 1.23, 24.15], [-7.46, 4.24, 26.22], [-5.96, 5.66, 26.26], [-7.46, 1.35, 26.22], [-5.96, 2.77, 26.26], [-8.97, 0.01, 28.28], [-7.46, 1.44, 28.28], [-8.97, 2.9, 28.28], [-7.46, 4.32, 28.28], [-2.99, 1.84, 7.57], [-4.48, 3.28, 7.57], [-2.99, 4.72, 7.57], [-4.48, 0.4, 7.57], [-4.48, 3.38, 9.64], [-2.99, 4.83, 9.64], [-4.48, 0.5, 9.64], [-2.99, 1.94, 9.64], [-2.99, 4.93, 11.71], [-4.48, 0.61, 11.71], [-2.99, 2.05, 11.71], [-4.48, 3.49, 11.71], [-4.48, 0.71, 13.79], [-2.99, 2.15, 13.79], [-4.48, 3.59, 13.79], [-2.99, 5.03, 13.79], [-2.99, 2.26, 15.86], [-4.48, 3.7, 15.86], [-2.99, 5.14, 15.86], [-4.48, 0.82, 15.86], [-4.48, 3.8, 17.93], [-2.99, 5.24, 17.93], [-4.48, 0.92, 17.93], [-2.99, 2.36, 17.93], [-2.99, 5.35, 20.0], [-4.48, 1.02, 20.0], [-2.99, 2.47, 20.0], [-4.48, 3.91, 20.0], [-4.48, 1.13, 22.07], [-2.99, 2.57, 22.07], [-4.48, 4.01, 22.07], [-2.99, 5.45, 22.07], [-2.98, 2.67, 24.13], [-4.48, 4.11, 24.14], [-2.98, 5.55, 24.13], [-4.48, 1.23, 24.14], [-4.47, 4.23, 26.21], [-2.99, 5.65, 26.19], [-4.47, 1.34, 26.21], [-2.99, 2.77, 26.19], [-5.95, 0.01, 28.28], [-4.45, 1.44, 28.3], [-5.94, 2.9, 28.28], [-4.45, 4.33, 28.3], [0.0, 1.84, 7.57], [-1.49, 3.28, 7.57], [0.0, 4.72, 7.57], [-1.49, 0.4, 7.57], [-1.49, 3.38, 9.64], [0.0, 4.83, 9.64], [-1.49, 0.5, 9.64], [0.0, 1.94, 9.64], [0.0, 4.93, 11.71], [-1.49, 0.61, 11.71], [0.0, 2.05, 11.71], [-1.49, 3.49, 11.71], [-1.49, 0.71, 13.79], [0.0, 2.15, 13.79], [-1.49, 3.59, 13.79], [0.0, 5.03, 13.79], [0.0, 2.26, 15.86], [-1.49, 3.7, 15.86], [0.0, 5.14, 15.86], [-1.49, 0.82, 15.86], [-1.49, 3.8, 17.93], [0.0, 5.24, 17.93], [-1.49, 0.92, 17.93], [0.0, 2.36, 17.93], [0.0, 5.35, 20.0], [-1.49, 1.02, 20.0], [0.0, 2.47, 20.0], [-1.49, 3.91, 20.0], [-1.49, 1.13, 22.07], [0.0, 2.57, 22.07], [-1.49, 4.01, 22.07], [0.0, 5.45, 22.07], [0.0, 2.67, 24.13], [-1.49, 4.11, 24.09], [0.0, 5.55, 24.13], [-1.49, 1.23, 24.09], [-1.49, 4.21, 26.18], [0.01, 5.66, 26.19], [-1.49, 1.33, 26.18], [0.01, 2.77, 26.2], [-2.94, 0.01, 28.19], [-1.49, 1.45, 28.16], [-2.94, 2.89, 28.2], [-1.49, 4.33, 28.15], [-8.96, 1.84, 7.57], [-10.45, 3.28, 7.57], [-8.96, 4.72, 7.57], [-10.45, 0.4, 7.57], [-10.45, 3.38, 9.64], [-8.96, 4.83, 9.64], [-10.45, 0.5, 9.64], [-8.96, 1.94, 9.64], [-8.96, 4.93, 11.71], [-10.45, 0.61, 11.71], [-8.96, 2.05, 11.71], [-10.45, 3.49, 11.71], [-10.45, 0.71, 13.79], [-8.96, 2.15, 13.79], [-10.45, 3.59, 13.79], [-8.96, 5.03, 13.79], [-8.96, 2.26, 15.86], [-10.45, 3.7, 15.86], [-8.96, 5.14, 15.86], [-10.45, 0.82, 15.86], [-10.45, 3.8, 17.93], [-8.96, 5.24, 17.93], [-10.45, 0.92, 17.93], [-8.96, 2.36, 17.93], [-8.96, 5.35, 20.0], [-10.45, 1.02, 20.0], [-8.96, 2.47, 20.0], [-10.45, 3.91, 20.0], [-10.45, 1.13, 22.07], [-8.96, 2.57, 22.07], [-10.45, 4.01, 22.07], [-8.96, 5.45, 22.07], [-8.95, 2.67, 24.14], [-10.44, 4.11, 24.14], [-8.95, 5.56, 24.14], [-10.44, 1.23, 24.14], [-10.45, 4.23, 26.21], [-8.95, 5.66, 26.26], [-10.45, 1.35, 26.21], [-8.96, 2.77, 26.26], [-0.03, 0.01, 28.2], [-10.46, 1.44, 28.3], [-11.98, 2.89, 28.21], [-10.46, 4.33, 28.3], [-1.44, 2.89, 42.75], [-1.44, 5.77, 42.79], [-3.43, 1.42, 41.53], [-3.43, 4.36, 41.53], [-1.44, 5.77, 40.06], [-1.44, 2.88, 40.06], [-3.43, 4.32, 38.7], [-3.43, 1.45, 38.7], [-1.44, 2.88, 37.29], [-1.44, 5.77, 37.29], [-3.43, 1.44, 35.89], [-3.43, 4.33, 35.89], [-1.44, 5.77, 34.51], [-1.44, 2.88, 34.45], [-3.37, 4.34, 33.08], [-3.37, 1.43, 33.07], [-1.44, 2.89, 31.57], [-1.45, 5.77, 31.49], [-3.64, 1.45, 30.38], [-3.63, 4.34, 30.38], [-5.42, 2.89, 42.75], [-5.42, 5.77, 42.79], [-7.41, 1.42, 41.53], [-7.41, 4.36, 41.53], [-5.42, 5.77, 40.06], [-5.42, 2.88, 40.06], [-7.41, 4.32, 38.7], [-7.41, 1.45, 38.7], [-5.42, 2.88, 37.29], [-5.42, 5.77, 37.29], [-7.41, 1.44, 35.89], [-7.41, 4.33, 35.89], [-5.39, 5.77, 34.5], [-5.38, 2.88, 34.52], [-7.41, 4.33, 33.15], [-7.41, 1.44, 33.15], [-5.46, 2.89, 31.82], [-5.5, 5.77, 31.76], [-7.42, 1.46, 30.4], [-7.42, 4.33, 30.4], [-9.4, 2.89, 42.75], [-9.4, 5.77, 42.79], [-11.39, 1.42, 41.53], [-11.39, 4.36, 41.53], [-9.4, 5.77, 40.06], [-9.4, 2.88, 40.06], [-11.39, 4.32, 38.7], [-11.39, 1.45, 38.7], [-9.4, 2.88, 37.29], [-9.4, 5.77, 37.29], [-11.39, 1.44, 35.89], [-11.39, 4.33, 35.89], [-9.43, 5.77, 34.5], [-9.44, 2.88, 34.52], [-11.46, 4.34, 33.07], [-11.46, 1.43, 33.07], [-9.37, 2.89, 31.83], [-9.34, 5.77, 31.77], [-11.2, 1.45, 30.38], [-11.2, 4.34, 30.38]], "largest_force_eV_per_A": 0.021}, "notes_on_the_results": {"warnings": ["The Fermi level has reached r²SCAN's own conduction band, whose carriers hold it back, so the barriers are less sure. The edges are read just behind the relaxed atoms."]}, "run_times": ["structure search with the learned potential PET-MAD and D3 (236 atoms): 238 s on 16 vCPUs (Intel Xeon).", "r²SCAN+rVV10 potentials and edges of a bulk crystal in our DFT code (4 atoms): 5 s on 16 vCPUs (AMD EPYC).", "HSE06 band edges of a bulk crystal in our DFT code (4 atoms): 26 s on 16 vCPUs (Intel Xeon).", "r²SCAN+rVV10 relaxation of a slab in our DFT code, 4 runs (236 atoms): 1,120 to 3,779 s each on 60 vCPUs (AMD EPYC, Intel Xeon).", "r²SCAN+rVV10 single point of a slab in our DFT code, 4 runs (176 to 236 atoms): 166 to 1,597 s each on 60 vCPUs (AMD EPYC, Intel Xeon).", "r²SCAN+rVV10 relaxation of a slab in our DFT code, 4 runs (60 to 176 atoms): 54 to 876 s each on 16 vCPUs (AMD EPYC).", "r²SCAN+rVV10 single point of a slab in our DFT code, 3 runs (60 atoms): 41 to 54 s each on 16 vCPUs (AMD EPYC)."]}